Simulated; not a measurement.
{"formula": "Zr7Co2Se2", "space_group": "Imm2", "property": "magnetic ground state among collinear orders", "method": {"name": "r²SCAN", "program": "dft", "known_error": "On metals of V to Ni other than oxides and halides in our tests, it told rightly whether a magnet has a net moment or is an antiferromagnet in 82 of 96, made strong magnets' net moments 14% too large on average, and gave moments to 13 of 22 that have no magnetic order. Its competing phases and elements may have used any of our builds. Put on one zero, their energies agreed within 0.13 meV per atom in nine of ten, but about one magnetic run in fifty ended in another state."}, "notes": ["The moments are spins alone, and a site's is that within a sphere whose radius is about 0.4 of its atom's shortest bond.", "Plain r²SCAN's moments in the antiferromagnetic metals that we tested were about right where the measured ones are large, but 1 to 2 μB too high where those are about 2 μB or less. Plain r²SCAN also gives moments, small or large, to many metals that have no magnetic order."], "caution": "Some of these results are doubtful; see the notes after them.", "values": {"magnetic_order": "antiferromagnetic", "kind_of_order_is_decided_in_this_method": false, "net_moment_μB_per_formula_unit": 0.0, "site_moments_μB": {"Co": [0.4, -0.4]}, "list_of_orders": [{"order": "the ground state's order (spins opposed in all of the Co–Co pairs at 3.51 Å, none at 6.75 Å and all at 7.28 Å)", "energy_meV_per_magnetic_atom": -0.9}, {"order": "spins opposed in all of the Co–Co pairs at 3.51 Å, all at 6.75 Å and none at 7.28 Å", "energy_meV_per_magnetic_atom": -0.5}, {"order": "spins opposed in all of the Co–Co pairs at 3.51 Å, none at 6.75 Å and none at 7.28 Å", "energy_meV_per_magnetic_atom": -0.4}, {"order": "spins opposed in none of the Co–Co pairs at 3.51 Å, all at 6.75 Å and all at 7.28 Å (0.2 μB on Co)", "energy_meV_per_magnetic_atom": -0.1}, {"order": "parallel spins (0.1 μB on Co)", "energy_meV_per_magnetic_atom": 0}]}, "structure": {"cell": {"a": 3.509, "b": 14.027, "c": 8.75}, "sites": [["Zr", "2a", 0, 0, 0], ["Zr", "4d", 0, 0.1282, 0.4199], ["Zr", "4d", 0, 0.3175, 0.6251], ["Zr", "4d", 0, 0.3543, 0.2621], ["Co", "4d", 0, 0.2406, 0.9346], ["Se", "2a", 0, 0, 0.67], ["Se", "2b", 0, 0.5, 0.7588]], "relaxed_in": "r²SCAN", "starting_structure": "a guess, made by putting other elements into another crystal's structure, and relaxing or resizing it with learned potentials"}, "ground_state": {"method": "r²SCAN", "program": "dft", "energy_above_hull_meV_per_atom": 9}, "notes_on_the_results": {"notes": ["By their coarse meshes of k-points, the list's energies can be several meV off.", "The magnetic order is undecided, since the lowest states are too close to rank with confidence. The values are for one of them. Spins are opposed in all of the Co–Co pairs at 3.51 Å and in half at 4.72 Å. The spins form (110) layers 1.8 Å apart, two up and two down. DFT often gives a metal weak moments that the real one lacks, so this one's may not be real.", "This is the lowest state found from 13 collinear starts. The list's distances and energies, per Co, are from rougher runs with fewer k-points, on the structure relaxed from parallel spins. With the full k-points, and relaxed only where that promised a gain, this state lies 1.1 meV per Co below the state without moments. Relaxing this order promised next to no gain, so its structure is the one to which the parallel start relaxed. The list leaves out the state without moments, which lies at +0.3."]}}